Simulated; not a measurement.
{"series": "Adsorption of C4F6 on layered materials", "what_changes": "the material", "about": "These values are gathered from the members' own records, and the series may have further members that aren't given here. A pair of members is compared in the methods that have both. The methods disagree on it if two put it in opposite orders, each by more than any stated margin, and it's otherwise too close to tell if one is within that margin. Signs are counted likewise. A percentage is null where the mean size is within the margin. Agreement between methods doesn't show that they're right.", "quantities": [{"quantity": "adsorption energy, in eV", "methods_and_checks": ["Plane-wave PAW DFT, with one adsorbate in a periodic slab's cell. A learned potential proposed the poses, r²SCAN+rVV10 relaxed the best, and the other functionals took its lowest structure, which they relaxed again on metals and left as it was elsewhere, so another form may be lower in them. Each value is for the lowest structure found in which the adsorbate stays whole, counted from the clean slab and the free adsorbate, and is negative for binding. A member that reacted in every start, or in effect in its lowest structure, is missing. Reactions weren't searched for and no barrier was calculated, so a member with no remark on a lower product may be only metastable too. Members can also differ in their cell, as each one's coverage shows, and unlike surfaces in their slab's thickness and in how fully they're ended."], "members": [{"member": "a free sheet of graphene", "note": "0.8 per nm²; no bond to the surface; its class is unchecked against measurements", "r²SCAN+rVV10": -0.49, "rev-vdW-DF2": -0.4, "RPBE-D3": -0.29}, {"member": "a free monolayer of h-BN", "note": "0.7 per nm²; no bond to the surface; its class is unchecked against measurements", "r²SCAN+rVV10": -0.48, "rev-vdW-DF2": -0.38, "RPBE-D3": -0.28, "HSE06-D3": -0.35, "ωB97M-V": -0.47}, {"member": "a free monolayer of MoS₂", "note": "0.7 per nm²; no bond to the surface; its class is unchecked against measurements", "r²SCAN+rVV10": -0.46, "rev-vdW-DF2": -0.37, "RPBE-D3": -0.34, "HSE06-D3": -0.48, "ωB97M-V": -0.47}, {"member": "a free monolayer of WS₂", "note": "0.7 per nm²; no bond to the surface; its class is unchecked against measurements", "r²SCAN+rVV10": -0.46, "rev-vdW-DF2": -0.37, "RPBE-D3": -0.35, "HSE06-D3": -0.51, "ωB97M-V": -0.47}, {"member": "a free monolayer of WSe₂", "note": "0.7 per nm²; no bond to the surface; its class is unchecked against measurements", "r²SCAN+rVV10": -0.41, "rev-vdW-DF2": -0.33, "RPBE-D3": -0.35, "HSE06-D3": -0.48, "ωB97M-V": -0.45}], "agreement": {"margin": 0.05, "all methods": {"on_each_member's_sign": {"agree": 5, "disagree": 0}, "on_each_pair's_order": {"agree": 0, "disagree": 2, "too_close_to_tell": 8}}, "rev-vdW-DF2 against r²SCAN+rVV10": {"on_each_member's_sign": {"agree": 5, "disagree": 0}, "on_each_pair's_order": {"agree": 1, "disagree": 0, "too_close_to_tell": 9}, "mean_difference": 0.09, "mean_absolute_difference_as_percent_of_the_mean_size": 19.6, "mean_absolute_difference_in_changes_between_members_as_percent_of_their_mean_size": null}, "RPBE-D3 against r²SCAN+rVV10": {"on_each_member's_sign": {"agree": 5, "disagree": 0}, "on_each_pair's_order": {"agree": 0, "disagree": 2, "too_close_to_tell": 8}, "mean_difference": 0.138, "mean_absolute_difference_as_percent_of_the_mean_size": 30.0, "mean_absolute_difference_in_changes_between_members_as_percent_of_their_mean_size": null}, "HSE06-D3 against r²SCAN+rVV10": {"on_each_member's_sign": {"agree": 4, "disagree": 0}, "on_each_pair's_order": {"agree": 0, "disagree": 1, "too_close_to_tell": 5}, "mean_difference": -0.0025, "mean_absolute_difference_as_percent_of_the_mean_size": 14.9, "mean_absolute_difference_in_changes_between_members_as_percent_of_their_mean_size": null}, "ωB97M-V against r²SCAN+rVV10": {"on_each_member's_sign": {"agree": 4, "disagree": 0}, "on_each_pair's_order": {"agree": 0, "disagree": 0, "too_close_to_tell": 6}, "mean_difference": -0.0125, "mean_absolute_difference_as_percent_of_the_mean_size": 3.9, "mean_absolute_difference_in_changes_between_members_as_percent_of_their_mean_size": null}}}]}